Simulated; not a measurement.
{"series": "Guests on P's site in InAl3P4 (P-43m)", "what_changes": "the guest", "about": "These values are gathered from the members' own records, and the series may have further members that aren't given here. A pair of members is compared in the methods that have both. The methods disagree on it if two put it in opposite orders, each by more than any stated margin, and it's otherwise too close to tell if one is within that margin. Signs are counted likewise. A percentage is null where the mean size is within the margin. Agreement between methods doesn't show that they're right.", "quantities": [{"quantity": "the donor level, at which it stops being positive, in eV below the conduction-band bottom", "methods_and_checks": ["Each member is one guest atom in a supercell at one k-point, corrected for the cell's size, and usually by a larger cell in r²SCAN, which in narrow gaps has four. With VASP its structures were searched for in PBEsol and relaxed in r²SCAN, with rVV10 where that is named. The hybrids HSE06 and DD-RSH-CAM, in our DFT code, start mainly from those and from each other's, and r²SCAN's levels are set against HSE06's band edges, so the three aren't independent. Spin–orbit coupling is left out. Where an element has several sites, members may be on different ones. A value that isn't settled is left out, and the members' own records have further doubts. On 104 measured levels r²SCAN was 14% of the gap off on average, which passed our mark. It missed on 3d metals on a site and in Ge. On 105 measured levels HSE06 was 13% of the gap off on average, which passed our mark. It missed on 3d metals on a site, on interstitials and in Ge. On 98 measured levels DD-RSH-CAM was 16% of the gap off on average, which passed our mark. It missed on 3d metals on a site, on interstitials, in Ge, on single acceptors, on interstitial hydrogen and on 3d metals. The tests of the method as it's run here weren't blind: the calculation, and our rules for which values count, were refined after results on those cases had been seen, though nothing was fitted to them. In earlier blind tests against measurement, all three passed our mark on hydrogen and missed it on single donors, and r²SCAN passed it on 3d metals and missed it on single acceptors. A level in the gap is never negative, so the tally of signs says nothing here."], "members": [{"member": "H", "note": "It is (+2/0) in each method.", "r²SCAN": 1.42, "HSE06": 1.42, "DD-RSH-CAM": 1.49}, {"member": "B", "r²SCAN": 2.25, "HSE06": 2.34, "DD-RSH-CAM": 2.38}, {"member": "C", "note": "None was found in each method."}, {"member": "N", "note": "None was found in each method."}, {"member": "O", "note": "It is (+1/−1) in each method.", "r²SCAN": 0.92, "HSE06": 0.93, "DD-RSH-CAM": 1.02}, {"member": "F", "note": "It is (+2/0) in each method.", "r²SCAN": 1.51, "HSE06": 1.49, "DD-RSH-CAM": 1.58}, {"member": "Si", "r²SCAN": 2.18, "HSE06": 2.2, "DD-RSH-CAM": 2.24}, {"member": "S", "note": "A hydrogen-like model gives it in each method.", "r²SCAN": 0.08, "HSE06": 0.08, "DD-RSH-CAM": 0.08}, {"member": "Cl", "note": "It is (+2/0) in each method.", "r²SCAN": 0.73, "HSE06": 0.74, "DD-RSH-CAM": 0.81}, {"member": "Ge", "r²SCAN": 2.12, "HSE06": 2.12, "DD-RSH-CAM": 2.16}, {"member": "Se", "note": "A hydrogen-like model gives it in each method.", "r²SCAN": 0.08, "HSE06": 0.08, "DD-RSH-CAM": 0.08}, {"member": "Br", "note": "It is (+2/0) in r²SCAN. A spread carrier makes it less sure in HSE06. It isn't settled in DD-RSH-CAM.", "r²SCAN": 0.43, "HSE06": 0.42}, {"member": "Sn", "r²SCAN": 1.85, "HSE06": 1.86, "DD-RSH-CAM": 1.89}, {"member": "Sb", "r²SCAN": 2.21, "HSE06": 2.34, "DD-RSH-CAM": 2.37}, {"member": "I", "note": "It is (+2/0) in r²SCAN. A spread carrier makes it less sure in HSE06. It isn't settled in DD-RSH-CAM.", "r²SCAN": 0.42, "HSE06": 0.41}, {"member": "Bi", "r²SCAN": 2.04, "HSE06": 2.18, "DD-RSH-CAM": 2.21}], "agreement": {"margin": 0.05, "all methods": {"on_each_member's_sign": {"agree": 14, "disagree": 0}, "on_each_pair's_order": {"agree": 85, "disagree": 1, "too_close_to_tell": 5}}, "HSE06 against r²SCAN": {"on_each_member's_sign": {"agree": 14, "disagree": 0}, "on_each_pair's_order": {"agree": 85, "disagree": 1, "too_close_to_tell": 5}, "mean_difference": 0.0264, "mean_absolute_difference_as_percent_of_the_mean_size": 2.5, "mean_absolute_difference_in_changes_between_members_as_percent_of_their_mean_size": 5.4}, "DD-RSH-CAM against r²SCAN": {"on_each_member's_sign": {"agree": 12, "disagree": 0}, "on_each_pair's_order": {"agree": 61, "disagree": 0, "too_close_to_tell": 5}, "mean_difference": 0.0767, "mean_absolute_difference_as_percent_of_the_mean_size": 5.3, "mean_absolute_difference_in_changes_between_members_as_percent_of_their_mean_size": 7.0}}}, {"quantity": "the acceptor level, at which it turns negative, in eV above the valence-band top", "methods_and_checks": ["Each member is one guest atom in a supercell at one k-point, corrected for the cell's size, and usually by a larger cell in r²SCAN, which in narrow gaps has four. With VASP its structures were searched for in PBEsol and relaxed in r²SCAN, with rVV10 where that is named. The hybrids HSE06 and DD-RSH-CAM, in our DFT code, start mainly from those and from each other's, and r²SCAN's levels are set against HSE06's band edges, so the three aren't independent. Spin–orbit coupling is left out. Where an element has several sites, members may be on different ones. A value that isn't settled is left out, and the members' own records have further doubts. On 104 measured levels r²SCAN was 14% of the gap off on average, which passed our mark. It missed on 3d metals on a site and in Ge. On 105 measured levels HSE06 was 13% of the gap off on average, which passed our mark. It missed on 3d metals on a site, on interstitials and in Ge. On 98 measured levels DD-RSH-CAM was 16% of the gap off on average, which passed our mark. It missed on 3d metals on a site, on interstitials, in Ge, on single acceptors, on interstitial hydrogen and on 3d metals. The tests of the method as it's run here weren't blind: the calculation, and our rules for which values count, were refined after results on those cases had been seen, though nothing was fitted to them. In earlier blind tests against measurement, all three passed our mark on hydrogen and missed it on single donors, and r²SCAN passed it on 3d metals and missed it on single acceptors. A level in the gap is never negative, so the tally of signs says nothing here."], "members": [{"member": "H", "r²SCAN": 2.11, "HSE06": 2.12, "DD-RSH-CAM": 2.19}, {"member": "B", "r²SCAN": 0.71, "HSE06": 0.61, "DD-RSH-CAM": 0.72}, {"member": "C", "note": "A hydrogen-like model gives it in each method.", "r²SCAN": 0.14, "HSE06": 0.14, "DD-RSH-CAM": 0.14}, {"member": "N", "note": "None was found in each method."}, {"member": "O", "note": "It is (+1/−1) in each method.", "r²SCAN": 1.48, "HSE06": 1.47, "DD-RSH-CAM": 1.53}, {"member": "F", "note": "None is counted, though there may be one, in each method."}, {"member": "Si", "r²SCAN": 0.77, "HSE06": 0.68, "DD-RSH-CAM": 0.8}, {"member": "S", "note": "None was found in each method."}, {"member": "Cl", "note": "None is counted, though there may be one, in each method."}, {"member": "Ge", "r²SCAN": 0.85, "HSE06": 0.77, "DD-RSH-CAM": 0.89}, {"member": "Se", "note": "None is counted, though there may be one, in each method."}, {"member": "Br", "note": "None is counted, though there may be one, in r²SCAN and HSE06. It isn't settled in DD-RSH-CAM."}, {"member": "Sn", "r²SCAN": 1.15, "HSE06": 1.07, "DD-RSH-CAM": 1.19}, {"member": "Sb", "note": "None was found in each method."}, {"member": "I", "note": "None is counted, though there may be one, in r²SCAN and HSE06. It isn't settled in DD-RSH-CAM."}, {"member": "Bi", "note": "None was found in each method."}], "agreement": {"margin": 0.05, "all methods": {"on_each_member's_sign": {"agree": 7, "disagree": 0}, "on_each_pair's_order": {"agree": 21, "disagree": 0}}, "HSE06 against r²SCAN": {"on_each_member's_sign": {"agree": 7, "disagree": 0}, "on_each_pair's_order": {"agree": 21, "disagree": 0}, "mean_difference": -0.05, "mean_absolute_difference_as_percent_of_the_mean_size": 5.1, "mean_absolute_difference_in_changes_between_members_as_percent_of_their_mean_size": 7.4}, "DD-RSH-CAM against r²SCAN": {"on_each_member's_sign": {"agree": 7, "disagree": 0}, "on_each_pair's_order": {"agree": 21, "disagree": 0}, "mean_difference": 0.0357, "mean_absolute_difference_as_percent_of_the_mean_size": 3.5, "mean_absolute_difference_in_changes_between_members_as_percent_of_their_mean_size": 4.2}}}, {"quantity": "formation energy from the elements at 0 K, with the Fermi level in mid-gap, in eV", "methods_and_checks": ["The guest comes from its element at 0 K, and any atom that it replaces returns to its own, so no compound limits their chemical potentials. The Fermi level is in the middle of HSE06's gap, and each method has its own lowest charge there. The elements have r²SCAN's structures and magnetic orders in each method, but for weak moments and moves worth under 0.05 eV, and any change that r²SCAN found in a larger supercell is added in each. Unless it's noted otherwise, the r²SCAN and rev-vdW-DF2 values are VASP's, shifted by our DFT code's difference from it on single points in r²SCAN. The HSE06 value comes from the same code and supercells as its levels, with no dispersion forces. The rev-vdW-DF2 value comes from single points in VASP on r²SCAN's structures and spins, at each charge within 0.5 eV of the lowest in r²SCAN. HSE06's and rev-vdW-DF2's formation energies haven't been checked against measurements."], "members": [{"member": "H", "r²SCAN": 3.37, "HSE06": 3.4, "rev-vdW-DF2": 2.89}, {"member": "B", "note": "The charge in mid-gap is −1 in r²SCAN, −2 in HSE06, −2 in rev-vdW-DF2.", "r²SCAN": 3.71, "HSE06": 3.79, "rev-vdW-DF2": 3.29}, {"member": "C", "r²SCAN": 2.35, "HSE06": 2.48, "rev-vdW-DF2": 2.02}, {"member": "N", "r²SCAN": 0.32, "HSE06": 0.59, "rev-vdW-DF2": 0.0}, {"member": "O", "r²SCAN": -1.52, "HSE06": -1.26, "rev-vdW-DF2": -1.7}, {"member": "F", "r²SCAN": -1.52, "HSE06": -1.33, "rev-vdW-DF2": -1.76}, {"member": "Si", "r²SCAN": 2.33, "HSE06": 2.29, "rev-vdW-DF2": 2.07}, {"member": "S", "r²SCAN": -0.6, "HSE06": -0.54, "rev-vdW-DF2": -0.59}, {"member": "Cl", "r²SCAN": 0.69, "HSE06": 0.87, "rev-vdW-DF2": 0.6}, {"member": "Ge", "r²SCAN": 2.1, "HSE06": 2.09, "rev-vdW-DF2": 1.89}, {"member": "Se", "r²SCAN": -0.35, "HSE06": -0.34, "rev-vdW-DF2": -0.23}, {"member": "Br", "r²SCAN": 1.18, "HSE06": 1.19, "rev-vdW-DF2": 1.22}, {"member": "Sn", "r²SCAN": 3.04, "HSE06": 2.98, "rev-vdW-DF2": 2.76}, {"member": "Sb", "r²SCAN": 1.26, "HSE06": 1.19, "rev-vdW-DF2": 1.31}, {"member": "I", "r²SCAN": 1.92, "HSE06": 1.87, "rev-vdW-DF2": 1.91}, {"member": "Bi", "r²SCAN": 2.01, "HSE06": 1.91, "rev-vdW-DF2": 1.97}], "agreement": {"margin": 0.1, "all methods": {"on_each_member's_sign": {"agree": 15, "disagree": 0, "too_close_to_tell": 1}, "on_each_pair's_order": {"agree": 112, "disagree": 0, "too_close_to_tell": 8}}, "HSE06 against r²SCAN": {"on_each_member's_sign": {"agree": 16, "disagree": 0}, "on_each_pair's_order": {"agree": 115, "disagree": 0, "too_close_to_tell": 5}, "mean_difference": 0.0556, "mean_absolute_difference_as_percent_of_the_mean_size": 5.5, "mean_absolute_difference_in_changes_between_members_as_percent_of_their_mean_size": 7.1}, "rev-vdW-DF2 against r²SCAN": {"on_each_member's_sign": {"agree": 15, "disagree": 0, "too_close_to_tell": 1}, "on_each_pair's_order": {"agree": 112, "disagree": 0, "too_close_to_tell": 8}, "mean_difference": -0.165, "mean_absolute_difference_as_percent_of_the_mean_size": 10.9, "mean_absolute_difference_in_changes_between_members_as_percent_of_their_mean_size": 11.1}}}, {"quantity": "its charge with the Fermi level in mid-gap", "methods_and_checks": ["Each member is one guest atom in a supercell at one k-point, corrected for the cell's size, and usually by a larger cell in r²SCAN, which in narrow gaps has four. With VASP its structures were searched for in PBEsol and relaxed in r²SCAN, with rVV10 where that is named. The hybrids HSE06 and DD-RSH-CAM, in our DFT code, start mainly from those and from each other's, and r²SCAN's levels are set against HSE06's band edges, so the three aren't independent. Spin–orbit coupling is left out. Where an element has several sites, members may be on different ones. A value that isn't settled is left out, and the members' own records have further doubts. On 104 measured levels r²SCAN was 14% of the gap off on average, which passed our mark. It missed on 3d metals on a site and in Ge. On 105 measured levels HSE06 was 13% of the gap off on average, which passed our mark. It missed on 3d metals on a site, on interstitials and in Ge. On 98 measured levels DD-RSH-CAM was 16% of the gap off on average, which passed our mark. It missed on 3d metals on a site, on interstitials, in Ge, on single acceptors, on interstitial hydrogen and on 3d metals. The tests of the method as it's run here weren't blind: the calculation, and our rules for which values count, were refined after results on those cases had been seen, though nothing was fitted to them. In earlier blind tests against measurement, all three passed our mark on hydrogen and missed it on single donors, and r²SCAN passed it on 3d metals and missed it on single acceptors. In the tallies, a charge of 0 or two equal charges count as too close to tell."], "members": [{"member": "H", "r²SCAN": 0.0, "HSE06": 0.0, "DD-RSH-CAM": 0.0}, {"member": "B", "r²SCAN": -1.0, "HSE06": -2.0, "DD-RSH-CAM": -1.0}, {"member": "C", "r²SCAN": -1.0, "HSE06": -1.0, "DD-RSH-CAM": -1.0}, {"member": "N", "r²SCAN": 0.0, "HSE06": 0.0, "DD-RSH-CAM": 0.0}, {"member": "O", "r²SCAN": 1.0, "HSE06": 1.0, "DD-RSH-CAM": 1.0}, {"member": "F", "r²SCAN": 0.0, "HSE06": 0.0, "DD-RSH-CAM": 0.0}, {"member": "Si", "r²SCAN": -1.0, "HSE06": -1.0, "DD-RSH-CAM": -1.0}, {"member": "S", "r²SCAN": 1.0, "HSE06": 1.0, "DD-RSH-CAM": 1.0}, {"member": "Cl", "r²SCAN": 2.0, "HSE06": 2.0, "DD-RSH-CAM": 2.0}, {"member": "Ge", "r²SCAN": -1.0, "HSE06": -1.0, "DD-RSH-CAM": -1.0}, {"member": "Se", "r²SCAN": 1.0, "HSE06": 1.0, "DD-RSH-CAM": 1.0}, {"member": "Br", "r²SCAN": 2.0, "HSE06": 2.0}, {"member": "Sn", "r²SCAN": -1.0, "HSE06": -1.0, "DD-RSH-CAM": -1.0}, {"member": "Sb", "r²SCAN": 0.0, "HSE06": 0.0, "DD-RSH-CAM": 0.0}, {"member": "I", "r²SCAN": 2.0, "HSE06": 2.0}, {"member": "Bi", "r²SCAN": 0.0, "HSE06": 0.0, "DD-RSH-CAM": 0.0}], "agreement": {"all methods": {"on_each_member's_sign": {"agree": 11, "disagree": 0, "too_close_to_tell": 5}, "on_each_pair's_order": {"agree": 94, "disagree": 0, "too_close_to_tell": 26}}, "HSE06 against r²SCAN": {"on_each_member's_sign": {"agree": 11, "disagree": 0, "too_close_to_tell": 5}, "on_each_pair's_order": {"agree": 94, "disagree": 0, "too_close_to_tell": 26}, "mean_difference": -0.0625, "mean_absolute_difference_as_percent_of_the_mean_size": 7.1, "mean_absolute_difference_in_changes_between_members_as_percent_of_their_mean_size": 9.7}, "DD-RSH-CAM against r²SCAN": {"on_each_member's_sign": {"agree": 9, "disagree": 0, "too_close_to_tell": 5}, "on_each_pair's_order": {"agree": 68, "disagree": 0, "too_close_to_tell": 23}, "mean_difference": 0.0, "mean_absolute_difference_as_percent_of_the_mean_size": 0.0, "mean_absolute_difference_in_changes_between_members_as_percent_of_their_mean_size": 0.0}}}, {"quantity": "the distance from the guest to its nearest atom at that charge, in Å", "methods_and_checks": ["It is VASP's, in the first supercell, after a search in PBEsol, and wasn't checked against measurement. Each functional relaxes from the last one's structure, and stops once it's predicted to gain under 8 meV more (16 in r²SCAN, after its first step), so distances may be a few hundredths of an Å off its own minimum, or still the last one's."], "members": [{"member": "H", "r²SCAN": 1.84}, {"member": "B", "r²SCAN": 2.12}, {"member": "C", "r²SCAN": 2.01}, {"member": "N", "r²SCAN": 1.98}, {"member": "O", "r²SCAN": 1.85}, {"member": "F", "r²SCAN": 1.88}, {"member": "Si", "r²SCAN": 2.4}, {"member": "S", "r²SCAN": 2.43}, {"member": "Cl", "r²SCAN": 2.6}, {"member": "Ge", "r²SCAN": 2.41}, {"member": "Se", "r²SCAN": 2.52}, {"member": "Br", "r²SCAN": 2.7}, {"member": "Sn", "r²SCAN": 2.55}, {"member": "Sb", "r²SCAN": 2.6}, {"member": "I", "r²SCAN": 2.8}, {"member": "Bi", "r²SCAN": 2.65}]}]}